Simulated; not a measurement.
{"title": "He dissolved in RuAl, between its sites and at its vacancies", "series": ["He in intermetallic compounds, at vacancies", "He in intermetallic compounds, between the sites", "Light impurities in RuAl, at Al vacancies", "Light impurities in RuAl, at Ru vacancies", "Light impurities in RuAl, between the sites"], "method": "Plane-wave PAW DFT in VASP 6.6.1, in a neutral periodic cell of the ideal crystal, of fixed size, with no spin–orbit coupling. The supercells have no spin, though PBEsol tested the guest's main structures for a moment. The learned potentials PET-MAD-S 1.6 and PET-OMAD-S 1.0 proposed structures and shaped the optimiser's steps, and give none of the values. r²SCAN relaxed them with quicker settings: a coarse 2×2×2 k-mesh, a smearing of 0.2 eV, a cutoff of 400 eV, and softer PAW datasets, some with fewer semicore shells. Those also gave the guest's force constants, by central differences with the host held still. Its final energies are single points at 500 eV, with the recommended or harder datasets, on a 5×5×5 mesh in the coarse mesh's density (Harris's energy), extrapolated from a smearing of 0.1 eV to none. For those each structure was given any symmetry that it had within 0.1 Å, and stretched to those datasets' lattice, which was relaxed at 800 eV. r²SCAN+rVV10, PBEsol and RPBE gave single points at those structures on the coarse mesh, stretched to each one's own lattice (for r²SCAN+rVV10 only to first order, by the pressure), and take r²SCAN's correction for the mesh and its force constants. Each relaxed its own gases and elements.", "search": "Each potential relaxed the guest from starts all over the crystal and within 2.8 Å of each vacancy, and shook the lowest forms. Forms with a neighbour of another element in the vacancy, and the guest at that neighbour's site, were also sought. r²SCAN screened the unlike low ones by single points, and relaxed the likeliest. A lower form can be missed, and the guest meets no other defect or guest. Twenty random cases were searched again, harder and from another seed but with the same potentials. They gave no lower interstitial, and one trap that was 0.04 eV lower. ", "definitions": "A solution energy is that of putting one guest atom in the crystal, in the lowest form found, and is positive where that costs energy. It's static unless it has the zero-point energies, of the guest and the gas alone. At a vacancy the guest may take the empty site or lie beside it, and the removed atom joins its own pure element (face-centred cubic Al; hexagonal close-packed Ru), so those energies are lower in a crystal that is poor in that element, and the sites are not for one equilibrium. A binding energy is that gained when an interstitial guest meets a vacancy that is already there. A solubility is the guests per host atom in equilibrium with 1 bar of each named gas, for an ideal gas and guests that don't meet. Above about −2 it only says how far the guest's activity must fall for the solution to be dilute, and any compound that the guest forms with the host would cap it. Values at a temperature count the guest's own harmonic vibrations and its equivalent places, but not the host's vibrations, expansion, melting or changes of phase, which can be worth a decade or two. A relaxation volume is the defect's swelling of the crystal at a fixed shape: the rise in the cell's pressure times its volume, over the bulk modulus for an even scaling of the perfect crystal. A free crystal's can differ much where the crystal is anisotropic or its atoms shift under pressure, and a small one even in sign. The strain energy is roughly what the even swelling would release, and hasn't been taken off.", "known_errors": "We found no sound measurement for this sort of guest and host, so these values are unchecked. In tests, a still finer mesh moved solution and binding energies by up to 0.07 eV (6%) in eight cases, harder datasets at 600 eV by up to 0.04 eV (1%) in six, and a self-consistent density moved five solution energies by up to 0.03 eV (1%). Seventeen metals' vacancies were within 3% of a second program's. The fine mesh's own correction can be 0.6 eV (20 to 60%), so the other methods, which borrow it, aren't wholly independent. The cell's size wasn't tested. Relaxation volumes come from the coarse mesh, and were up to 12% off for five interstitials, and probably about 20% for copper's vacancy, though one doubtful test gave 50%.", "host": {"name": "RuAl", "structure": "CsCl type", "space_group": "Pm-3m (221)", "r²SCAN lattice constants, Å": [2.983, 2.983, 2.983], "r²SCAN bulk modulus, under a uniform stretch with no relaxation, GPa": 222, "supercell": "108 sites, about 13 Å or more from their images", "formation energy, eV per atom": {"r²SCAN": -0.72, "r²SCAN+rVV10": -0.71, "PBEsol": -0.63, "RPBE": -0.64}, "r²SCAN mean Bader charges, e": {"Ru": -2.05, "Al": 2.05}}, "forms": {"as an interstitial": {"solution energy, eV": {"from He gas": {"static": {"r²SCAN": 4.65, "r²SCAN+rVV10": 4.66, "PBEsol": 4.48, "RPBE": 4.7}, "with zero-point energies": {"r²SCAN": 4.74, "r²SCAN+rVV10": 4.76, "PBEsol": 4.58, "RPBE": 4.8}}}, "agreement": "r²SCAN, r²SCAN+rVV10, PBEsol and RPBE put the static solution energy from He gas from 4.48 to 4.70 eV, a spread of 5% of r²SCAN's value.", "log₁₀ of the solubility in this form": {"under He": {"100 °C": {"r²SCAN": -69.4, "r²SCAN+rVV10": -69.6, "PBEsol": -67.2, "RPBE": -70.1}, "400 °C": {"r²SCAN": -41.2, "r²SCAN+rVV10": -41.3, "PBEsol": -39.9, "RPBE": -41.6}, "800 °C": {"r²SCAN": -28.0, "r²SCAN+rVV10": -28.1, "PBEsol": -27.3, "RPBE": -28.3}}}, "r²SCAN's lowest form": {"form": "The guest lies 1.49 Å from the nearest site, which is one of Ru.", "guest's nearest atoms' distances, Å": {"Ru": [1.82, 1.82], "Al": [2.26, 2.26, 2.26, 2.26]}, "guest's Bader charge, e": -0.17, "guest's Bader volume, Å³": 3.8, "quanta of the guest's vibrations, meV": [50, 50, 96], "relaxation volume, Å³": 9.1, "strain energy of the fixed cell, eV": 0.04, "atoms around the guest (x y z from it, Å)": "Ru 0.00 0.00 1.82; Ru 0.00 0.00 -1.82; Al -1.60 -1.60 0.00; Al 1.60 1.60 0.00; Al -1.60 1.60 0.00; Al 1.60 -1.60 0.00; Ru -2.93 0.00 -1.50; Ru 0.00 -2.93 -1.50; Ru -2.93 0.00 1.50; Ru 0.00 -2.93 1.50; Ru 2.93 0.00 -1.50; Ru 0.00 2.93 -1.50; Ru 2.93 0.00 1.50; Ru 0.00 2.93 1.50"}}, "at the Al vacancy": {"lone vacancy's formation energy, eV": {"r²SCAN": 3.88, "r²SCAN+rVV10": 3.97, "PBEsol": 3.8, "RPBE": 3.55}, "solution energy, with the making of the vacancy, eV": {"from He gas": {"static": {"r²SCAN": 5.54, "r²SCAN+rVV10": 5.6, "PBEsol": 5.35, "RPBE": 5.26}, "with zero-point energies": {"r²SCAN": 5.62, "r²SCAN+rVV10": 5.68, "PBEsol": 5.43, "RPBE": 5.34}}}, "binding energy, eV": {"static": {"r²SCAN": 2.99, "r²SCAN+rVV10": 3.03, "PBEsol": 2.94, "RPBE": 2.99}, "with zero-point energies": {"r²SCAN": 3.0, "r²SCAN+rVV10": 3.05, "PBEsol": 2.95, "RPBE": 3.01}}, "agreement": "r²SCAN, r²SCAN+rVV10, PBEsol and RPBE put the static binding energy from 2.94 to 3.03 eV, a spread of 3% of r²SCAN's value.", "log₁₀ of the vacancies per host atom that would trap half of the guests": {"100 °C": {"r²SCAN": -40.4, "r²SCAN+rVV10": -41.0, "PBEsol": -39.7, "RPBE": -40.5}, "400 °C": {"r²SCAN": -22.4, "r²SCAN+rVV10": -22.7, "PBEsol": -22.0, "RPBE": -22.4}, "800 °C": {"r²SCAN": -14.0, "r²SCAN+rVV10": -14.2, "PBEsol": -13.8, "RPBE": -14.0}}, "the lone vacancy, in r²SCAN": "Its lowest form found isn't the plain one. Site with no atom of its own within 0.7 Å: Ru (2.6 Å from the emptied site). An atom of Ru (0.3 Å from the emptied site) stands on a site of Al.", "in r²SCAN": {"form": "The guest is on a site of Ru, 0.13 Å from its centre. An atom of Ru (2.5 Å from the guest) stands on a site of Al.", "guest's nearest atoms' distances, Å": {"Al": [2.52, 2.61, 2.61, 2.61, 2.67, 2.67, 2.67], "Ru": [2.53, 2.93, 2.93, 2.93, 3.05, 3.05, 3.05]}, "guest's Bader charge, e": -0.12, "guest's Bader volume, Å³": 5.5, "quanta of the guest's vibrations, meV": [54, 54, 59], "relaxation volume, Å³": 2.4, "strain energy of the fixed cell, eV": 0.0, "atoms around the guest (x y z from it, Å)": "Al 1.46 1.46 -1.46; Ru -1.46 -1.46 1.46; Al 1.45 -1.60 -1.45; Al 1.45 1.45 1.60; Al -1.60 1.45 -1.45; Al -1.59 -1.59 -1.44; Al 1.44 -1.59 1.59; Al -1.59 1.44 1.59; Ru -0.08 -0.08 -2.93; Ru 2.93 -0.08 0.08; Ru -0.08 2.93 0.08; Ru -0.10 -3.05 0.10; Ru -3.05 -0.10 0.10; Ru -0.10 -0.10 3.05"}}, "at the Ru vacancy": {"lone vacancy's formation energy, eV": {"r²SCAN": 1.81, "r²SCAN+rVV10": 1.9, "PBEsol": 1.77, "RPBE": 1.62}, "solution energy, with the making of the vacancy, eV": {"from He gas": {"static": {"r²SCAN": 3.36, "r²SCAN+rVV10": 3.42, "PBEsol": 3.19, "RPBE": 3.2}, "with zero-point energies": {"r²SCAN": 3.44, "r²SCAN+rVV10": 3.5, "PBEsol": 3.28, "RPBE": 3.28}}}, "binding energy, eV": {"static": {"r²SCAN": 3.1, "r²SCAN+rVV10": 3.14, "PBEsol": 3.06, "RPBE": 3.12}, "with zero-point energies": {"r²SCAN": 3.12, "r²SCAN+rVV10": 3.16, "PBEsol": 3.07, "RPBE": 3.14}}, "agreement": "r²SCAN, r²SCAN+rVV10, PBEsol and RPBE put the static binding energy from 3.06 to 3.14 eV, a spread of 3% of r²SCAN's value.", "log₁₀ of the vacancies per host atom that would trap half of the guests": {"100 °C": {"r²SCAN": -41.9, "r²SCAN+rVV10": -42.5, "PBEsol": -41.4, "RPBE": -42.2}, "400 °C": {"r²SCAN": -23.2, "r²SCAN+rVV10": -23.5, "PBEsol": -22.9, "RPBE": -23.4}, "800 °C": {"r²SCAN": -14.6, "r²SCAN+rVV10": -14.8, "PBEsol": -14.4, "RPBE": -14.6}}, "in r²SCAN": {"form": "The guest is on a site of Ru, 0.0 Å from its centre.", "guest's nearest atoms' distances, Å": {"Al": [2.64, 2.64, 2.64, 2.64, 2.64, 2.64, 2.64, 2.64], "Ru": [3.0, 3.0, 3.0, 3.0, 3.0, 3.0]}, "guest's Bader charge, e": -0.12, "guest's Bader volume, Å³": 5.7, "quanta of the guest's vibrations, meV": [55, 55, 55], "relaxation volume, Å³": 1.7, "strain energy of the fixed cell, eV": 0.0, "atoms around the guest (x y z from it, Å)": "Al -1.52 1.52 1.52; Al 1.52 -1.52 1.52; Al -1.52 -1.52 -1.52; Al -1.52 -1.52 1.52; Al 1.52 1.52 -1.52; Al 1.52 1.52 1.52; Al -1.52 1.52 -1.52; Al 1.52 -1.52 -1.52; Ru 0.00 0.00 3.00; Ru -3.00 0.00 0.00; Ru 0.00 -3.00 0.00; Ru 3.00 0.00 0.00; Ru 0.00 0.00 -3.00; Ru 0.00 3.00 0.00"}}}, "run_times": ["a perfect crystal, relaxed in r²SCAN in VASP, 4 runs (1 to 2 atoms): 42 to 171 s each on 32 vCPUs (AMD EPYC, Intel Xeon).", "a perfect crystal, relaxed in PBEsol in VASP, 3 runs (1 to 2 atoms): 27 to 61 s each on 32 vCPUs (AMD EPYC).", "a perfect crystal, relaxed in RPBE in VASP, 3 runs (1 to 2 atoms): 25 to 104 s each on 32 vCPUs (AMD EPYC).", "a perfect crystal, relaxed in r²SCAN+rVV10 in VASP, 3 runs (1 to 2 atoms): 52 to 169 s each on 32 vCPUs (AMD EPYC, Intel Xeon).", "a reference gas, relaxed in r²SCAN in VASP, with its vibrations (1 atoms): 48 s on 16 vCPUs (AMD EPYC).", "a reference gas, relaxed in PBEsol in VASP, with its vibrations (1 atoms): 33 s on 16 vCPUs (AMD EPYC).", "a reference gas, relaxed in RPBE in VASP, with its vibrations (1 atoms): 43 s on 16 vCPUs (AMD EPYC).", "a reference gas, relaxed in r²SCAN+rVV10 in VASP, with its vibrations (1 atoms): 65 s on 16 vCPUs (AMD EPYC).", "single points in r²SCAN and r²SCAN+rVV10 in VASP, with Bader charges by critic2, and r²SCAN's levels on the fine mesh, 7 runs (107 to 109 atoms): 3,642 to 6,256 s each on 32 vCPUs (AMD EPYC, Intel Xeon).", "a PBEsol single point in VASP, on the coarse mesh, 7 runs (107 to 109 atoms): 600 to 1,108 s each on 16 vCPUs (AMD EPYC, Intel Xeon).", "a RPBE single point in VASP, on the coarse mesh, 7 runs (107 to 109 atoms): 847 to 1,095 s each on 16 vCPUs (AMD EPYC).", "a search for forms and paths with the learned potential PET-MAD-S 1.6, which only proposes structures (109 atoms): 334 s on 8 vCPUs (AMD EPYC).", "a search for forms and paths with the learned potential PET-OMAD-S 1.0, which only proposes structures (109 atoms): 566 s on 8 vCPUs (AMD EPYC).", "the choice of the next runs, with any further paths from the learned potential PET-MAD-S 1.6, 4 runs: 2 to 288 s each on 4 vCPUs (AMD EPYC).", "a r²SCAN single point in VASP, to screen a proposed structure, 11 runs (107 to 109 atoms): 451 to 1,638 s each on 16 vCPUs (AMD EPYC, Intel Xeon).", "a r²SCAN relaxation in VASP, with the guest's force constants, 5 runs (108 to 109 atoms): 1,420 to 3,013 s each on 32 vCPUs (AMD EPYC).", "a r²SCAN search for a saddle in VASP, with the guest's force constants and a descent to its ends (109 atoms): 2,784 s on 32 vCPUs (AMD EPYC).", "PBEsol single points in VASP, with and without spin, 4 runs (108 to 109 atoms): 807 to 1,782 s each on 16 vCPUs (AMD EPYC, Intel Xeon).", "a search for single sites' forms with the learned potential PET-MAD-S 1.6, which only proposes structures, 2 runs (107 atoms): 273 to 316 s each on 4 vCPUs (AMD EPYC).", "a search for single sites' forms with the learned potential PET-OMat-S 1.0, which only proposes structures, 2 runs (107 atoms): 238 to 246 s each on 4 vCPUs (AMD EPYC).", "a r²SCAN relaxation in VASP, 2 runs (107 atoms): 880 to 1,251 s each on 32 vCPUs (AMD EPYC).", "a search for the guest's forms at a vacancy with the learned potential PET-MAD-S 1.6, which only proposes structures, 4 runs (108 atoms): 154 to 227 s each on 8 vCPUs (AMD EPYC).", "a search for the guest's forms at a vacancy with the learned potential PET-OMAD-S 1.0, which only proposes structures, 2 runs (108 atoms): 87 to 165 s each on 8 vCPUs (AMD EPYC)."]}